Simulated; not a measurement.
{"formula": "Rh5Pt7", "space_group": "C2/m", "property": "Bader charges", "method": {"name": "r²SCAN, with Bader's analysis of the density", "program": "our DFT code", "known_error": "In our tests on over 100 crystals, our DFT code's and VASP's mean charges of an element differed by 0.01 e in the median, and by about 0.3 e at most, in perchlorates, where our DFT code's match a calculation with all the electrons."}, "notes": ["Sites are numbered by element in the order of the structure's list, and are given only where an element's atoms differ by 0.05 e or more.", "A Bader charge is not an oxidation state: in a salt it's usually smaller, and in an alloy it also counts how the atoms share the space.", "Our own script averages the atoms' charges, and gives any maximum of the density on a bond between two like atoms of a non-metal or metalloid to those atoms.", "Electrons between the atoms, as in an electride, count as an atom's unless the density has a maximum there.", "The values leave out spin–orbit coupling.", "The remaining notes are on the crystal's structure and ground state.", "The magnetic orders were compared without spin–orbit coupling, which is strong on Rh, and can change which is lowest.", "r²SCAN can give a metal moments that are too large, or that the real one lacks, and can choose the wrong order."], "structure": {"cell": {"a": 11.68, "b": 3.892, "c": 8.687, "beta": 116.53}, "sites": [["Rh", "2a", 0, 0, 0], ["Rh", "4i", 0.0821, 0, 0.7478], ["Rh", "4i", 0.1677, 0, 0.4999], ["Pt", "2d", 0, 0.5, 0.5], ["Pt", "4i", 0.2515, 0, 0.2522], ["Pt", "4i", 0.3351, 0, 0.0004], ["Pt", "4i", 0.4173, 0, 0.7473]], "relaxed_in": "r²SCAN", "starting_structure": "a guess, made by putting other elements into another crystal's structure, and relaxing or resizing it with learned potentials"}, "values": {"mean_charges_e": {"Rh": 0.22, "Pt": -0.16}, "charges_of_unlike_sites_e": {"Pt1": -0.19, "Pt2": -0.16, "Pt3": -0.14, "Pt4": -0.17}, "mean_basin_volumes_Å3": {"Rh": 13.5, "Pt": 15.6}}, "ground_state": {"method": "r²SCAN", "program": "our DFT code", "energy_above_hull_meV_per_atom": 3, "magnetic_order": "ferromagnetic"}, "run_times": {"this_property": ["Our DFT code, r²SCAN single point with Bader charges (12 atoms, 525 k-points, spin-polarised): 74 s on 16 vCPUs (AMD EPYC)."]}}